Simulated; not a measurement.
{"material": "P-3m1 Ag₂BaS₂(10-11) on F-43m AlAs(110)", "family": "junctions of semiconductors and insulators", "design": {"substrate": "AlAs", "film": "Ag2BaS2", "fit": 1}, "method": "One abrupt interface between two stoichiometric slabs in vacuum, at 0 K, with the film strained to the substrate. Indices are on the axes of each space group's standard setting. Each crystal was relaxed beforehand in r²SCAN+rVV10 in VASP. The learned potential PET-MAD ranked its faces and endings, and with D3 chose the arrangement, and but for magnetic metals and some other magnets set the film's thinning and inner displacements and each slab's far face, which DFT holds as they are. r²SCAN+rVV10 in our DFT code (PAW, 480 eV, dipole correction) relaxed up to 6 Å on each side of the interface, and the same atoms of each slab alone, for up to three pairs of endings. The values are those of the pair with the highest work of separation less the cost of its two cuts, which is the potential's less what the bare slabs gain in DFT. Band edges are those of the unstrained bulk crystals in HSE06, plus any spin–orbit shift from r²SCAN in VASP, lined up by the atoms' potentials in each slab's middle, and followed to the interface along any field there.", "check_against_measurements": {"summary": "The valence offsets were compared with published measurements on 103 pairs, whatever face was measured, and the conduction offsets on 40, many of them derived from measured gaps. They were 0.91 and 0.93 eV off (root mean square). Half of the valence offsets were within 0.38 eV, but 19 missed by over 1 eV, and the worst by 3.9 eV. Sorted afterwards, those with a face that is said to be made neutral by a partly filled plane, or with a warning of a field, did no better than predicting no change, and those with a gap of over 6 eV were about 1.2 eV off. The work and the dipole are unchecked. About a fifth of the library was added after this comparison: most of its magnets, ordered alloys and semimetals, every crystal of over 24 atoms, and those with Pr, Nd or a noble gas.", "properties": {"valence offset": {"bar": "missed, with a mean error in a change of 0.92 eV, against a bar of 0.35 and 1.76 for predicting no change", "least_change_taken_as_resolved": "0.95 eV"}, "conduction offset": {"bar": "missed, with a mean error in a change of 0.70 eV, against a bar of 0.35 and 1.42 for predicting no change", "least_change_taken_as_resolved": "0.95 eV"}}}, "known_limit": "Our DFT code often warns that a k-mesh, which is shifted off Γ, lacks the crystal's symmetry. For 107 bulk crystals with that warning, the HSE06 gaps were within 0.1 eV of VASP's. Its effect on the slabs is untested.", "warnings": ["Nothing tests how far the two crystals would react in time, or whether this interface could be grown. Other faces, endings or oxygen contents can give very different values."], "caution": "Some of these results are doubtful; see the notes after them.", "substrate": {"formula": "AlAs", "space_group": "F-43m", "lattice_lengths_A": [5.667, 5.667, 5.667], "face": "(110)", "cells_in_the_ending": 1, "outer_planes_before_relaxing": "AlAs, AlAs at 2.0 Å", "on_the_relaxed_bare_face": "each element's outermost atom lies at a depth of 0.0 Å for As and 0.7 Å for Al", "hse06_gap_eV": 1.98, "r2scan_rvv10_gap_without_spin_orbit_coupling_eV": 1.76, "spin_orbit_coupling_included": true, "bare_ionisation_energy_eV": 5.74, "bare_electron_affinity_eV": 3.76}, "film": {"formula": "Ag2BaS2", "space_group": "P-3m1", "lattice_lengths_A": [4.353, 4.353, 7.203], "face": "(10-11)", "cells_in_the_ending": 1, "outer_planes_before_relaxing": "Ag, BaS at 0.8 Å, S at 1.2 Å, Ag at 1.9 Å", "on_the_relaxed_bare_face": "each element's outermost atom lies at a depth of 0.0 Å for S, 0.2 Å for Ag and 0.3 Å for Ba", "note": "The lattice lengths are the unstrained crystal's, and the bare levels the strained film's.", "hse06_gap_eV": 1.99, "r2scan_rvv10_gap_without_spin_orbit_coupling_eV": 1.36, "spin_orbit_coupling_included": true, "bare_ionisation_energy_eV": 4.75, "bare_electron_affinity_eV": 2.76}, "fit": "4 cells of Ag₂BaS₂(10-11) on 6 of AlAs(110), with [11-2-3] along [1-10], in 136.3 Å² and 248 atoms; the film is strained by +1.2% and −4.9% in the plane and +1.7% along its normal", "values": {"valence_offset_eV": -0.25, "conduction_offset_eV": -0.25, "work_of_separation_J_per_m2": 0.54, "shortest_distance_across_A": 2.27, "interface_dipole_eV": -1.25, "alignment": "staggered (type II), with the lower conduction edge in Ag₂BaS₂ and the higher valence edge in AlAs"}, "standard_errors": {}, "definitions": {"valence_offset_eV": "The film's valence edge less the substrate's.", "conduction_offset_eV": "The film's conduction edge less the substrate's.", "work_of_separation_J_per_m2": "The energy to part the interface into two relaxed slabs, with the film still strained.", "shortest_distance_across_A": "The shortest distance between an atom of the substrate and one of the film.", "interface_dipole_eV": "How far joining raises the film's levels against the substrate's, from where a common vacuum level puts them."}, "search": ["the learned potential PET-MAD, with D3's dispersion, relaxed 32 placings, and has a work of separation of 0.55 J/m² for this one", "AlAs ends, before relaxing and in one cell of its face, in AlAs, AlAs at 2.0 Å", "Ag₂BaS₂ ends, before relaxing and in one cell of its face, in Ag, BaS at 0.8 Å, S at 1.2 Å, Ag at 1.9 Å"], "other_endings": [], "bonding": "shortest distance across 2.27 Å (S–Al, the film's atom first); contacts within 1.17 times their covalent radii and 0.7 Å of both atoms' shortest: S–Al 1.5 per nm² at 2.27–2.29 Å, Ag–As 2.2 per nm² at 2.57–2.65 Å, Ag–Al 1.5 per nm² at 2.74–2.85 Å, Ba–As 2.2 per nm² at 3.32–3.56 Å, Ba–Al 0.7 per nm² at 3.89 Å", "structure": {"cell_A": [[-8.015, 0.0, 0.0], [-4.007, -17.002, 0.0], [0.0, 0.0, 53.76]], "symbols": "Al As Al As Al As Al As Al As Al As Al As Al As Al As Al As Al As Al As Al As Al As Al As Al As Al As Al As Al As Al As Al As Al As Al As Al As Al As Al As Al As Al As Al As Al As Al As Al As Al As Al As Al As Al As Al As Al As Al As Al As Al As Al As Al As Al As Al As Al As Al As Al As Al As Al As Al As Al As Al As Al As Ag S Ba S Ag Ag S Ba S Ag Ag S Ba S Ag Ag S Ba S Ag Ag S Ba S Ag Ag S Ba S Ag Ag S Ba S Ag Ag S Ba S Ag Ag S Ba S Ag Ag S Ba S Ag Ag S Ba S Ag Ag S Ba S Ag Ag S Ba S Ag Ag S Ba S Ag Ag S Ba S Ag Ag S Ba S Ag Ag S Ba S Ag Ag S Ba S Ag Ag S Ba S Ag Ag S Ba S Ag Ag S Ba S Ag Ag S Ba S Ag Ag S Ba S Ag Ag S Ba S Ag Ag S Ba S Ag Ag S Ba S Ag Ag S Ba S Ag Ag S Ba S Ag", "substrate_atoms": 108, "positions_from_the_learned_potential_A": [[-8.02, -11.76, 7.34], [-6.01, -7.25, 6.66], [-6.01, -8.49, 8.78], [-8.02, -9.91, 8.9], [-8.01, -11.35, 10.9], [-6.01, -7.11, 10.86], [-6.01, -8.5, 12.88], [-8.01, -9.92, 12.88], [-8.01, -11.33, 14.89], [-6.01, -7.08, 14.89], [-6.01, -8.5, 16.89], [-8.01, -9.92, 16.89], [-8.03, -11.34, 18.88], [-6.01, -7.1, 18.89], [-6.07, -8.55, 20.87], [-8.05, -9.95, 20.94], [-7.86, -11.58, 22.73], [-6.01, -7.17, 22.83], [-8.02, -6.1, 7.34], [-6.01, -1.59, 6.66], [-6.01, -2.82, 8.78], [-8.02, -4.24, 8.9], [-8.01, -5.68, 10.9], [-6.01, -1.44, 10.86], [-6.01, -2.83, 12.88], [-8.01, -4.25, 12.88], [-8.01, -5.67, 14.89], [-6.01, -1.42, 14.89], [-6.01, -2.83, 16.89], [-8.01, -4.25, 16.89], [-8.02, -5.68, 18.86], [-6.0, -1.39, 18.86], [-6.02, -2.85, 20.81], [-8.06, -4.22, 20.82], [-8.08, -6.01, 22.42], [-6.09, -1.59, 22.84], [-4.01, -11.76, 7.34], [-2.01, -7.25, 6.66], [-2.0, -8.49, 8.78], [-4.01, -9.91, 8.9], [-4.01, -11.35, 10.9], [-2.0, -7.11, 10.86], [-2.0, -8.5, 12.88], [-4.01, -9.92, 12.88], [-4.01, -11.33, 14.89], [-2.0, -7.08, 14.89], [-10.02, -8.5, 16.89], [-4.01, -9.92, 16.89], [-4.0, -11.36, 18.85], [-2.0, -7.12, 18.91], [-2.02, -8.44, 20.99], [-3.99, -9.89, 20.83], [-3.9, -11.76, 22.3], [-2.11, -7.11, 23.03], [-4.01, -6.1, 7.34], [-2.01, -1.59, 6.66], [-2.0, -2.82, 8.78], [-4.01, -4.24, 8.9], [-4.01, -5.68, 10.9], [-2.0, -1.44, 10.86], [-2.0, -2.83, 12.88], [-4.01, -4.25, 12.88], [-4.01, -5.67, 14.89], [-2.0, -1.42, 14.89], [-2.0, -2.83, 16.89], [-4.01, -4.25, 16.89], [-3.99, -5.68, 18.89], [-2.01, -1.39, 18.89], [-2.04, -2.79, 20.9], [-4.02, -4.23, 20.85], [-4.14, -5.6, 22.86], [-2.0, -1.54, 23.0], [-4.01, -0.43, 7.34], [-6.01, -12.92, 6.66], [-6.01, -14.15, 8.78], [-8.02, -15.58, 8.9], [-4.01, -0.01, 10.9], [-6.01, -12.78, 10.86], [-6.01, -14.17, 12.88], [-8.01, -15.58, 12.88], [-8.01, -17.0, 14.89], [-6.01, -12.75, 14.89], [-6.01, -14.17, 16.89], [-8.01, -15.58, 16.89], [-8.01, -16.96, 18.95], [-6.03, -12.76, 18.91], [-6.02, -14.17, 20.93], [-7.99, -15.63, 21.07], [-4.09, -0.24, 23.06], [-5.84, -12.94, 23.06], [-8.02, -0.43, 7.34], [-10.02, -12.92, 6.66], [-10.02, -14.15, 8.78], [-4.01, -15.58, 8.9], [-8.01, -0.01, 10.9], [-10.02, -12.78, 10.86], [-10.02, -14.17, 12.88], [-4.01, -15.58, 12.88], [-4.01, -17.0, 14.89], [-10.02, -12.75, 14.89], [-10.02, -14.17, 16.89], [-4.01, -15.58, 16.89], [-12.01, -16.99, 18.85], [-10.01, -12.78, 18.92], [-9.93, -14.16, 20.98], [-3.98, -15.52, 20.84], [-8.05, -0.42, 22.3], [-9.91, -12.84, 23.11], [-7.72, -15.01, 46.94], [-8.42, -12.6, 47.1], [-10.97, -14.2, 46.79], [-4.45, -11.57, 46.3], [-6.14, -13.29, 45.4], [-8.75, -12.45, 44.47], [-10.43, -14.29, 43.64], [-3.99, -11.65, 43.23], [-6.63, -13.28, 42.9], [-8.34, -15.14, 42.21], [-10.85, -14.18, 40.9], [-3.56, -11.74, 40.15], [-6.15, -13.36, 39.85], [-8.73, -14.98, 39.55], [-9.45, -12.55, 38.81], [-3.95, -11.59, 37.51], [-5.68, -13.41, 36.76], [-8.26, -15.03, 36.46], [-9.84, -12.4, 36.15], [-3.55, -14.22, 35.42], [-6.07, -13.26, 34.11], [-7.8, -15.08, 33.36], [-9.38, -12.45, 33.06], [-3.94, -14.07, 32.76], [-5.67, -15.89, 32.02], [-8.18, -14.93, 30.72], [-8.92, -12.52, 30.07], [-3.5, -14.15, 29.69], [-6.05, -15.78, 29.2], [-6.75, -13.32, 28.64], [-9.36, -12.45, 27.49], [-11.05, -14.27, 26.75], [-5.5, -15.72, 25.89], [-7.22, -13.19, 26.15], [-9.17, -14.53, 24.99], [-6.72, -10.76, 46.94], [-7.42, -8.35, 47.1], [-9.97, -9.95, 46.79], [-3.44, -7.32, 46.3], [-5.14, -9.03, 45.4], [-7.75, -8.2, 44.47], [-9.43, -10.04, 43.64], [-2.99, -7.4, 43.23], [-5.63, -9.03, 42.9], [-7.34, -10.89, 42.21], [-9.85, -9.93, 40.9], [-2.56, -7.49, 40.15], [-5.14, -9.11, 39.85], [-7.73, -10.73, 39.55], [-8.45, -8.3, 38.81], [-2.95, -7.34, 37.51], [-4.68, -9.16, 36.76], [-7.26, -10.78, 36.46], [-8.84, -8.15, 36.15], [-2.55, -9.97, 35.42], [-5.07, -9.01, 34.11], [-6.8, -10.82, 33.36], [-8.38, -8.2, 33.06], [-2.94, -9.82, 32.76], [-4.67, -11.64, 32.02], [-7.18, -10.68, 30.72], [-7.88, -8.25, 30.02], [-2.49, -9.89, 29.65], [-5.04, -11.52, 29.36], [-5.78, -9.19, 28.53], [-8.31, -8.23, 27.41], [-10.05, -10.01, 26.61], [-4.56, -11.69, 26.1], [-6.18, -9.08, 26.0], [-7.93, -10.84, 25.45], [-5.72, -6.51, 46.94], [-6.42, -4.1, 47.1], [-8.97, -5.7, 46.79], [-2.44, -3.07, 46.3], [-4.14, -4.78, 45.4], [-6.75, -3.95, 44.47], [-8.43, -5.79, 43.64], [-1.98, -3.15, 43.23], [-4.63, -4.78, 42.9], [-6.33, -6.64, 42.21], [-8.85, -5.68, 40.9], [-1.56, -3.24, 40.15], [-4.14, -4.86, 39.85], [-6.73, -6.48, 39.55], [-7.45, -4.05, 38.81], [-1.95, -3.09, 37.51], [-3.68, -4.91, 36.76], [-6.26, -6.53, 36.46], [-7.84, -3.9, 36.15], [-1.55, -5.72, 35.42], [-4.06, -4.76, 34.11], [-5.79, -6.57, 33.36], [-7.37, -3.95, 33.06], [-1.94, -5.57, 32.76], [-3.67, -7.39, 32.02], [-6.18, -6.43, 30.72], [-6.87, -4.01, 29.99], [-1.47, -5.66, 29.62], [-4.08, -7.24, 29.23], [-4.69, -4.84, 28.85], [-7.27, -4.0, 27.45], [-8.89, -5.72, 26.59], [-3.6, -7.41, 26.02], [-4.61, -4.69, 24.89], [-7.48, -6.93, 24.92], [-4.71, -2.26, 46.94], [-9.42, -16.85, 47.1], [-7.97, -1.45, 46.79], [-5.45, -15.82, 46.3], [-3.13, -0.53, 45.4], [-9.75, -16.7, 44.47], [-7.43, -1.54, 43.64], [-4.99, -15.91, 43.23], [-3.63, -0.53, 42.9], [-5.33, -2.39, 42.21], [-7.85, -1.43, 40.9], [-4.57, -15.99, 40.15], [-3.14, -0.61, 39.85], [-5.72, -2.23, 39.55], [-10.45, -16.81, 38.81], [-4.95, -15.84, 37.51], [-2.68, -0.66, 36.76], [-5.26, -2.28, 36.46], [-10.85, -16.65, 36.15], [-0.55, -1.47, 35.42], [-3.06, -0.51, 34.11], [-4.79, -2.32, 33.36], [-10.38, -16.7, 33.06], [-0.94, -1.32, 32.76], [-2.66, -3.14, 32.02], [-5.18, -2.18, 30.72], [-9.87, -16.78, 29.97], [-0.45, -1.35, 29.61], [-3.04, -2.97, 29.11], [-3.76, -0.56, 28.74], [-10.11, -16.67, 27.16], [-7.77, -1.55, 26.63], [-2.42, -2.94, 25.96], [-8.2, -16.94, 25.33], [-6.31, -2.86, 25.07]], "relaxed_positions_A": [[-8.02, -11.76, 7.34], [-6.01, -7.25, 6.66], [-6.01, -8.49, 8.78], [-8.02, -9.91, 8.9], [-8.01, -11.35, 10.9], [-6.01, -7.11, 10.86], [-6.01, -8.5, 12.88], [-8.01, -9.92, 12.88], [-8.01, -11.33, 14.89], [-6.01, -7.08, 14.89], [-6.01, -8.5, 16.89], [-8.01, -9.92, 16.89], [-8.03, -11.34, 18.9], [-6.01, -7.11, 18.89], [-6.08, -8.55, 20.89], [-8.06, -9.95, 20.96], [-7.86, -11.62, 22.75], [-6.01, -7.17, 22.85], [-8.02, -6.1, 7.34], [-6.01, -1.59, 6.66], [-6.01, -2.82, 8.78], [-8.02, -4.24, 8.9], [-8.01, -5.68, 10.9], [-6.01, -1.44, 10.86], [-6.01, -2.83, 12.88], [-8.01, -4.25, 12.88], [-8.01, -5.67, 14.89], [-6.01, -1.42, 14.89], [-6.01, -2.83, 16.89], [-8.01, -4.25, 16.89], [-8.02, -5.69, 18.87], [-6.0, -1.39, 18.85], [-6.03, -2.84, 20.83], [-8.06, -4.22, 20.84], [-8.08, -5.99, 22.48], [-6.09, -1.57, 22.86], [-4.01, -11.76, 7.34], [-2.01, -7.25, 6.66], [-2.0, -8.49, 8.78], [-4.01, -9.91, 8.9], [-4.01, -11.35, 10.9], [-2.0, -7.11, 10.86], [-2.0, -8.5, 12.88], [-4.01, -9.92, 12.88], [-4.01, -11.33, 14.89], [-2.0, -7.08, 14.89], [-10.02, -8.5, 16.89], [-4.01, -9.92, 16.89], [-4.0, -11.36, 18.86], [-2.0, -7.12, 18.91], [-2.03, -8.44, 21.0], [-4.01, -9.9, 20.85], [-3.9, -11.79, 22.3], [-2.14, -7.1, 23.03], [-4.01, -6.1, 7.34], [-2.01, -1.59, 6.66], [-2.0, -2.82, 8.78], [-4.01, -4.24, 8.9], [-4.01, -5.68, 10.9], [-2.0, -1.44, 10.86], [-2.0, -2.83, 12.88], [-4.01, -4.25, 12.88], [-4.01, -5.67, 14.89], [-2.0, -1.42, 14.89], [-2.0, -2.83, 16.89], [-4.01, -4.25, 16.89], [-4.0, -5.68, 18.9], [-2.01, -1.39, 18.88], [-2.04, -2.79, 20.9], [-4.02, -4.21, 20.86], [-4.15, -5.6, 22.86], [-2.01, -1.55, 23.01], [-4.01, -0.43, 7.34], [-6.01, -12.92, 6.66], [-6.01, -14.15, 8.78], [-8.02, -15.58, 8.9], [-4.01, -0.01, 10.9], [-6.01, -12.78, 10.86], [-6.01, -14.17, 12.88], [-8.01, -15.58, 12.88], [-8.01, -17.0, 14.89], [-6.01, -12.75, 14.89], [-6.01, -14.17, 16.89], [-8.01, -15.58, 16.89], [-8.01, -16.97, 18.95], [-6.03, -12.76, 18.9], [-6.02, -14.17, 20.93], [-7.98, -15.65, 21.06], [-4.09, -0.24, 23.06], [-5.84, -12.96, 23.07], [-8.02, -0.43, 7.34], [-10.02, -12.92, 6.66], [-10.02, -14.15, 8.78], [-4.01, -15.58, 8.9], [-8.01, -0.01, 10.9], [-10.02, -12.78, 10.86], [-10.02, -14.17, 12.88], [-4.01, -15.58, 12.88], [-4.01, -17.0, 14.89], [-10.02, -12.75, 14.89], [-10.02, -14.17, 16.89], [-4.01, -15.58, 16.89], [-12.01, -17.0, 18.86], [-10.01, -12.79, 18.92], [-9.92, -14.17, 20.98], [-3.98, -15.52, 20.86], [-8.06, -0.41, 22.33], [-9.91, -12.88, 23.12], [-7.71, -15.0, 46.93], [-8.41, -12.59, 47.09], [-10.96, -14.19, 46.79], [-4.43, -11.56, 46.29], [-6.13, -13.28, 45.4], [-8.74, -12.44, 44.47], [-10.42, -14.28, 43.64], [-3.98, -11.65, 43.23], [-6.62, -13.27, 42.89], [-8.33, -15.13, 42.2], [-10.84, -14.17, 40.9], [-3.55, -11.73, 40.15], [-6.13, -13.35, 39.85], [-8.72, -14.97, 39.54], [-9.44, -12.55, 38.8], [-3.94, -11.59, 37.5], [-5.67, -13.4, 36.75], [-8.25, -15.02, 36.45], [-9.83, -12.39, 36.15], [-3.54, -14.22, 35.41], [-6.06, -13.26, 34.1], [-7.79, -15.07, 33.36], [-9.37, -12.44, 33.06], [-3.93, -14.06, 32.75], [-5.66, -15.88, 32.01], [-8.17, -14.92, 30.71], [-8.91, -12.51, 30.05], [-3.5, -14.14, 29.69], [-6.06, -15.76, 29.2], [-6.79, -13.33, 28.6], [-9.35, -12.44, 27.47], [-11.04, -14.26, 26.74], [-5.49, -15.74, 25.94], [-7.24, -13.18, 26.1], [-9.15, -14.6, 24.98], [-6.71, -10.75, 46.93], [-7.41, -8.34, 47.09], [-9.96, -9.94, 46.79], [-3.43, -7.31, 46.29], [-5.13, -9.03, 45.4], [-7.74, -8.19, 44.47], [-9.42, -10.03, 43.64], [-2.98, -7.4, 43.23], [-5.62, -9.02, 42.89], [-7.32, -10.88, 42.2], [-9.84, -9.92, 40.9], [-2.55, -7.48, 40.15], [-5.13, -9.1, 39.85], [-7.72, -10.72, 39.54], [-8.44, -8.3, 38.8], [-2.94, -7.34, 37.5], [-4.67, -9.15, 36.75], [-7.25, -10.77, 36.45], [-8.83, -8.14, 36.15], [-2.54, -9.97, 35.41], [-5.06, -9.01, 34.1], [-6.78, -10.82, 33.36], [-8.36, -8.19, 33.06], [-2.93, -9.81, 32.75], [-4.66, -11.63, 32.01], [-7.17, -10.67, 30.71], [-7.88, -8.25, 30.0], [-2.49, -9.89, 29.65], [-5.06, -11.52, 29.35], [-5.81, -9.17, 28.52], [-8.31, -8.22, 27.4], [-10.04, -10.0, 26.6], [-4.56, -11.67, 26.13], [-6.18, -9.06, 25.99], [-7.91, -10.83, 25.49], [-5.7, -6.5, 46.93], [-6.4, -4.09, 47.09], [-8.96, -5.69, 46.79], [-2.43, -3.06, 46.29], [-4.12, -4.78, 45.4], [-6.74, -3.94, 44.47], [-8.42, -5.78, 43.64], [-1.97, -3.15, 43.23], [-4.62, -4.77, 42.89], [-6.32, -6.63, 42.2], [-8.84, -5.67, 40.9], [-1.55, -3.23, 40.15], [-4.13, -4.85, 39.85], [-6.71, -6.47, 39.54], [-7.44, -4.05, 38.8], [-1.94, -3.09, 37.5], [-3.67, -4.9, 36.75], [-6.25, -6.52, 36.45], [-7.83, -3.89, 36.15], [-1.54, -5.72, 35.41], [-4.05, -4.75, 34.1], [-5.78, -6.57, 33.36], [-7.36, -3.94, 33.06], [-1.93, -5.56, 32.75], [-3.66, -7.38, 32.01], [-6.17, -6.42, 30.71], [-6.88, -4.0, 29.98], [-1.46, -5.66, 29.62], [-4.09, -7.25, 29.23], [-4.7, -4.83, 28.89], [-7.25, -3.97, 27.45], [-8.89, -5.71, 26.59], [-3.6, -7.39, 26.05], [-4.6, -4.69, 24.89], [-7.42, -6.9, 24.98], [-4.7, -2.25, 46.93], [-9.41, -16.84, 47.09], [-7.95, -1.44, 46.79], [-5.44, -15.81, 46.29], [-3.12, -0.53, 45.4], [-9.74, -16.69, 44.47], [-7.42, -1.53, 43.64], [-4.98, -15.9, 43.23], [-3.62, -0.52, 42.89], [-5.32, -2.38, 42.2], [-7.84, -1.42, 40.9], [-4.56, -15.98, 40.15], [-3.13, -0.6, 39.85], [-5.71, -2.22, 39.54], [-10.44, -16.8, 38.8], [-4.94, -15.84, 37.5], [-2.66, -0.65, 36.75], [-5.25, -2.27, 36.45], [-10.83, -16.64, 36.15], [-0.54, -1.47, 35.41], [-3.05, -0.5, 34.1], [-4.78, -2.32, 33.36], [-10.37, -16.69, 33.06], [-0.93, -1.31, 32.75], [-2.65, -3.13, 32.01], [-5.17, -2.17, 30.71], [-9.87, -16.76, 29.94], [-0.44, -1.34, 29.61], [-3.04, -2.97, 29.13], [-3.74, -0.57, 28.79], [-10.1, -16.66, 27.19], [-7.78, -1.52, 26.61], [-2.42, -2.95, 25.99], [-8.19, -16.97, 25.33], [-6.28, -2.86, 25.1]], "largest_force_eV_per_A": 0.03}, "notes_on_the_results": {"warnings": ["The joined cell has rearranged, moving an atom of S in Ag₂BaS₂ by 1.2 Å, and another search could end elsewhere.", "The crystals have begun to react or mix, and the values include that. These atoms have lost at least half of their shortest bonds to their own crystal, and are bonded to the other: 2 S of Ag₂BaS₂ (from Ag to Al).", "In the joined cell, through much of the slab of Ag₂BaS₂, some distances between neighbours have changed by about 0.3 Å beyond any strain, so it may no longer have the structure that is named."]}, "run_times": ["structure search with the learned potential PET-MAD and D3 (248 atoms): 457 s on 16 vCPUs (AMD EPYC).", "r²SCAN+rVV10 potentials and edges of a bulk crystal in our DFT code, 2 runs (2 to 5 atoms): 4 to 6 s each on 16 vCPUs (AMD EPYC).", "HSE06 band edges of a bulk crystal in our DFT code, 2 runs (2 to 5 atoms): 6 to 7 s each on 16 vCPUs (AMD EPYC).", "r²SCAN+rVV10 relaxation of a slab in our DFT code, 3 runs (108 to 248 atoms): 78 to 831 s each on 16 vCPUs (AMD EPYC, Intel Xeon).", "r²SCAN+rVV10 single point of a slab in our DFT code (248 atoms): 291 s on 60 vCPUs (AMD EPYC).", "r²SCAN+rVV10 single point of a slab in our DFT code, 2 runs (108 to 140 atoms): 88 to 192 s each on 16 vCPUs (AMD EPYC)."]}